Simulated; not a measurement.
{"series": "On β-PbF₂(111), one Pb atom takes one PMe₃ after another", "what_changes": "their number", "about": "These values are gathered from the members' own records, and the series may have further members that aren't given here. A pair of members is compared in the methods that have both. The methods disagree on it if two put it in opposite orders, each by more than any stated margin, and it's otherwise too close to tell if one is within that margin. Signs are counted likewise. A percentage is null where the mean size is within the margin. Agreement between methods doesn't show that they're right.", "quantities": [{"quantity": "the energy to take up the last ligand, in eV", "methods_and_checks": ["A model of a step in thermal atomic layer etching. Materials and reagents are varied systematically, so this pair needn't be a known or workable etch. Each value is the energy of its equation's right side less the left, so a large positive one is a very unfavourable step. What isn't in square brackets is a gas. Each gas is the one written molecule, though some would condense or form dimers, as those of Al and Ga do strongly. Plane-wave PAW DFT, with no zero-point terms. Learned potentials proposed the structures, r²SCAN+rVV10 converged them, and any other method is a single point on those. RPBE has no dispersion term, so can put a state that dispersion binds, as it does a large adsorbed molecule, far too high. This sort of step hasn't been checked against measurements on surfaces. With two or more ligands on the atom, one search alone can miss a far lower form. "], "members": [{"member": "1", "note": "[surface] + PMe₃ → [Pb with 1 PMe₃]. PMe₃ is trimethylphosphine. The whole face can rebuild to a lower form. Its own record lists a doubt.", "r²SCAN+rVV10": -0.69, "HSE06-D3(BJ)": -0.84, "rev-vdW-DF2": -0.64, "RPBE": -0.16, "ωB97M-V": -0.62}, {"member": "2", "note": "[Pb with 1 PMe₃] + PMe₃ → [Pb with 2 PMe₃]. With 2 PMe₃, the Pb atom has moved 4.3 Å from its site, and is already partly removed. In r²SCAN+rVV10 the last PMe₃'s uptake costs energy. Only forms that hold it on this Pb atom were counted, so that state may be a forced one, whose energy includes the cost of opening the site, or a lower form was missed. The bonds that tie the atom to the surface fall from 3 to 1. PMe₃ is trimethylphosphine. By a learned potential, the surface with 2 PMe₃ on its Pb atom is metastable by about 1.4 eV. The whole face can rebuild to a lower form. Its own record lists a doubt.", "r²SCAN+rVV10": 0.74, "HSE06-D3(BJ)": 0.59, "rev-vdW-DF2": 0.9, "RPBE": 1.24, "ωB97M-V": 0.86}], "agreement": {"margin": 0.03, "all methods but RPBE": {"on_each_member's_sign": {"agree": 2, "disagree": 0}, "on_each_pair's_order": {"agree": 1, "disagree": 0}}, "all methods": {"on_each_member's_sign": {"agree": 2, "disagree": 0}, "on_each_pair's_order": {"agree": 1, "disagree": 0}}, "HSE06-D3(BJ) against r²SCAN+rVV10": {"on_each_member's_sign": {"agree": 2, "disagree": 0}, "on_each_pair's_order": {"agree": 1, "disagree": 0}, "mean_difference": -0.15, "mean_absolute_difference_as_percent_of_the_mean_size": 21.0, "mean_absolute_difference_in_changes_between_members_as_percent_of_their_mean_size": 0.0}, "rev-vdW-DF2 against r²SCAN+rVV10": {"on_each_member's_sign": {"agree": 2, "disagree": 0}, "on_each_pair's_order": {"agree": 1, "disagree": 0}, "mean_difference": 0.105, "mean_absolute_difference_as_percent_of_the_mean_size": 14.7, "mean_absolute_difference_in_changes_between_members_as_percent_of_their_mean_size": 7.7}, "ωB97M-V against r²SCAN+rVV10": {"on_each_member's_sign": {"agree": 2, "disagree": 0}, "on_each_pair's_order": {"agree": 1, "disagree": 0}, "mean_difference": 0.095, "mean_absolute_difference_as_percent_of_the_mean_size": 13.3, "mean_absolute_difference_in_changes_between_members_as_percent_of_their_mean_size": 3.5}, "RPBE against r²SCAN+rVV10": {"on_each_member's_sign": {"agree": 2, "disagree": 0}, "on_each_pair's_order": {"agree": 1, "disagree": 0}, "mean_difference": 0.515, "mean_absolute_difference_as_percent_of_the_mean_size": 72.0, "mean_absolute_difference_in_changes_between_members_as_percent_of_their_mean_size": 2.1}}}, {"quantity": "the energy for the atom to leave with its ligands, in eV", "methods_and_checks": ["A model of a step in thermal atomic layer etching. Materials and reagents are varied systematically, so this pair needn't be a known or workable etch. Each value is the energy of its equation's right side less the left, so a large positive one is a very unfavourable step. What isn't in square brackets is a gas. Each gas is the one written molecule, though some would condense or form dimers, as those of Al and Ga do strongly. Plane-wave PAW DFT, with no zero-point terms. Learned potentials proposed the structures, r²SCAN+rVV10 converged them, and any other method is a single point on those. RPBE has no dispersion term, so can put a state that dispersion binds, as it does a large adsorbed molecule, far too high. This sort of step hasn't been checked against measurements on surfaces. With two or more ligands on the atom, one search alone can miss a far lower form. "], "members": [{"member": "1", "note": "[Pb with 1 PMe₃] → [vacancy] + PbF₂(PMe₃). The whole face can rebuild to a lower form. Its own record lists a doubt.", "r²SCAN+rVV10": 2.48, "HSE06-D3(BJ)": 3.04, "rev-vdW-DF2": 3.06, "RPBE": 2.51, "ωB97M-V": 2.6}, {"member": "2", "note": "[Pb with 2 PMe₃] → [vacancy] + PbF₂(PMe₃)₂. With 2 PMe₃, the Pb atom has moved 4.3 Å from its site, and is already partly removed. In r²SCAN+rVV10 the last PMe₃'s uptake costs energy. Only forms that hold it on this Pb atom were counted, so that state may be a forced one, whose energy includes the cost of opening the site, or a lower form was missed. The bonds that tie the atom to the surface fall from 3 to 1. By a learned potential, the surface with 2 PMe₃ on its Pb atom is metastable by about 1.4 eV. The whole face can rebuild to a lower form. Its own record lists a doubt.", "r²SCAN+rVV10": 1.14, "HSE06-D3(BJ)": 1.88, "rev-vdW-DF2": 1.65, "RPBE": 1.08, "ωB97M-V": 1.2}], "agreement": {"margin": 0.03, "all methods but RPBE": {"on_each_member's_sign": {"agree": 2, "disagree": 0}, "on_each_pair's_order": {"agree": 1, "disagree": 0}}, "all methods": {"on_each_member's_sign": {"agree": 2, "disagree": 0}, "on_each_pair's_order": {"agree": 1, "disagree": 0}}, "HSE06-D3(BJ) against r²SCAN+rVV10": {"on_each_member's_sign": {"agree": 2, "disagree": 0}, "on_each_pair's_order": {"agree": 1, "disagree": 0}, "mean_difference": 0.65, "mean_absolute_difference_as_percent_of_the_mean_size": 35.9, "mean_absolute_difference_in_changes_between_members_as_percent_of_their_mean_size": 13.4}, "rev-vdW-DF2 against r²SCAN+rVV10": {"on_each_member's_sign": {"agree": 2, "disagree": 0}, "on_each_pair's_order": {"agree": 1, "disagree": 0}, "mean_difference": 0.545, "mean_absolute_difference_as_percent_of_the_mean_size": 30.1, "mean_absolute_difference_in_changes_between_members_as_percent_of_their_mean_size": 5.2}, "ωB97M-V against r²SCAN+rVV10": {"on_each_member's_sign": {"agree": 2, "disagree": 0}, "on_each_pair's_order": {"agree": 1, "disagree": 0}, "mean_difference": 0.09, "mean_absolute_difference_as_percent_of_the_mean_size": 5.0, "mean_absolute_difference_in_changes_between_members_as_percent_of_their_mean_size": 4.5}, "RPBE against r²SCAN+rVV10": {"on_each_member's_sign": {"agree": 2, "disagree": 0}, "on_each_pair's_order": {"agree": 1, "disagree": 0}, "mean_difference": -0.015, "mean_absolute_difference_as_percent_of_the_mean_size": 2.5, "mean_absolute_difference_in_changes_between_members_as_percent_of_their_mean_size": 6.7}}}, {"quantity": "the energy of the whole removal from this site, in eV", "methods_and_checks": ["A model of a step in thermal atomic layer etching. Materials and reagents are varied systematically, so this pair needn't be a known or workable etch. Each value is the energy of its equation's right side less the left, so a large positive one is a very unfavourable step. What isn't in square brackets is a gas. Each gas is the one written molecule, though some would condense or form dimers, as those of Al and Ga do strongly. Plane-wave PAW DFT, with no zero-point terms. Learned potentials proposed the structures, r²SCAN+rVV10 converged them, and any other method is a single point on those. RPBE has no dispersion term, so can put a state that dispersion binds, as it does a large adsorbed molecule, far too high. This sort of step hasn't been checked against measurements on surfaces. With two or more ligands on the atom, one search alone can miss a far lower form. "], "members": [{"member": "1", "note": "[surface] + PMe₃ → [vacancy] + PbF₂(PMe₃). The whole face can rebuild to a lower form. Its own record lists a doubt.", "r²SCAN+rVV10": 1.79, "HSE06-D3(BJ)": 2.19, "rev-vdW-DF2": 2.41, "RPBE": 2.34, "ωB97M-V": 1.98}, {"member": "2", "note": "[surface] + 2 PMe₃ → [vacancy] + PbF₂(PMe₃)₂. The whole face can rebuild to a lower form. Its own record lists a doubt.", "r²SCAN+rVV10": 1.19, "HSE06-D3(BJ)": 1.63, "rev-vdW-DF2": 1.91, "RPBE": 2.16, "ωB97M-V": 1.44}], "agreement": {"margin": 0.03, "all methods but RPBE": {"on_each_member's_sign": {"agree": 2, "disagree": 0}, "on_each_pair's_order": {"agree": 1, "disagree": 0}}, "all methods": {"on_each_member's_sign": {"agree": 2, "disagree": 0}, "on_each_pair's_order": {"agree": 1, "disagree": 0}}, "HSE06-D3(BJ) against r²SCAN+rVV10": {"on_each_member's_sign": {"agree": 2, "disagree": 0}, "on_each_pair's_order": {"agree": 1, "disagree": 0}, "mean_difference": 0.42, "mean_absolute_difference_as_percent_of_the_mean_size": 28.2, "mean_absolute_difference_in_changes_between_members_as_percent_of_their_mean_size": 6.7}, "rev-vdW-DF2 against r²SCAN+rVV10": {"on_each_member's_sign": {"agree": 2, "disagree": 0}, "on_each_pair's_order": {"agree": 1, "disagree": 0}, "mean_difference": 0.67, "mean_absolute_difference_as_percent_of_the_mean_size": 45.0, "mean_absolute_difference_in_changes_between_members_as_percent_of_their_mean_size": 16.7}, "ωB97M-V against r²SCAN+rVV10": {"on_each_member's_sign": {"agree": 2, "disagree": 0}, "on_each_pair's_order": {"agree": 1, "disagree": 0}, "mean_difference": 0.22, "mean_absolute_difference_as_percent_of_the_mean_size": 14.8, "mean_absolute_difference_in_changes_between_members_as_percent_of_their_mean_size": 10.0}, "RPBE against r²SCAN+rVV10": {"on_each_member's_sign": {"agree": 2, "disagree": 0}, "on_each_pair's_order": {"agree": 1, "disagree": 0}, "mean_difference": 0.76, "mean_absolute_difference_as_percent_of_the_mean_size": 51.0, "mean_absolute_difference_in_changes_between_members_as_percent_of_their_mean_size": 70.0}}}, {"quantity": "the energy of the whole removal from the bulk crystal, in eV", "methods_and_checks": ["A model of a step in thermal atomic layer etching. Materials and reagents are varied systematically, so this pair needn't be a known or workable etch. Each value is the energy of its equation's right side less the left, so a large positive one is a very unfavourable step. What isn't in square brackets is a gas. Each gas is the one written molecule, though some would condense or form dimers, as those of Al and Ga do strongly. Plane-wave PAW DFT, with no zero-point terms. Learned potentials proposed the structures, r²SCAN+rVV10 converged them, and any other method is a single point on those. RPBE has no dispersion term, so can put a state that dispersion binds, as it does a large adsorbed molecule, far too high. This sort of step hasn't been checked against measurements on surfaces. With two or more ligands on the atom, one search alone can miss a far lower form. "], "members": [{"member": "1", "note": "[Pb's share of the crystal] + PMe₃ → PbF₂(PMe₃). Its own record lists a doubt.", "r²SCAN+rVV10": 1.52, "HSE06-D3(BJ)": 1.45, "rev-vdW-DF2": 1.39, "RPBE": 0.81, "ωB97M-V": 1.61}, {"member": "2", "note": "[Pb's share of the crystal] + 2 PMe₃ → PbF₂(PMe₃)₂. Its own record lists a doubt.", "r²SCAN+rVV10": 0.92, "HSE06-D3(BJ)": 0.89, "rev-vdW-DF2": 0.88, "RPBE": 0.63, "ωB97M-V": 1.07}], "agreement": {"margin": 0.03, "all methods but RPBE": {"on_each_member's_sign": {"agree": 2, "disagree": 0}, "on_each_pair's_order": {"agree": 1, "disagree": 0}}, "all methods": {"on_each_member's_sign": {"agree": 2, "disagree": 0}, "on_each_pair's_order": {"agree": 1, "disagree": 0}}, "HSE06-D3(BJ) against r²SCAN+rVV10": {"on_each_member's_sign": {"agree": 2, "disagree": 0}, "on_each_pair's_order": {"agree": 1, "disagree": 0}, "mean_difference": -0.05, "mean_absolute_difference_as_percent_of_the_mean_size": 4.1, "mean_absolute_difference_in_changes_between_members_as_percent_of_their_mean_size": 6.7}, "rev-vdW-DF2 against r²SCAN+rVV10": {"on_each_member's_sign": {"agree": 2, "disagree": 0}, "on_each_pair's_order": {"agree": 1, "disagree": 0}, "mean_difference": -0.085, "mean_absolute_difference_as_percent_of_the_mean_size": 7.0, "mean_absolute_difference_in_changes_between_members_as_percent_of_their_mean_size": 15.0}, "ωB97M-V against r²SCAN+rVV10": {"on_each_member's_sign": {"agree": 2, "disagree": 0}, "on_each_pair's_order": {"agree": 1, "disagree": 0}, "mean_difference": 0.12, "mean_absolute_difference_as_percent_of_the_mean_size": 9.8, "mean_absolute_difference_in_changes_between_members_as_percent_of_their_mean_size": 10.0}, "RPBE against r²SCAN+rVV10": {"on_each_member's_sign": {"agree": 2, "disagree": 0}, "on_each_pair's_order": {"agree": 1, "disagree": 0}, "mean_difference": -0.5, "mean_absolute_difference_as_percent_of_the_mean_size": 41.0, "mean_absolute_difference_in_changes_between_members_as_percent_of_their_mean_size": 70.0}}}]}